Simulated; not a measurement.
{"series": "Adsorption of NH2 on bare oxides", "what_changes": "the oxide", "about": "These values are gathered from the members' own records, and the series may have further members that aren't given here. A pair of members is compared in the methods that have both. The methods disagree on it if two put it in opposite orders, each by more than any stated margin, and it's otherwise too close to tell if one is within that margin. Signs are counted likewise. A percentage is null where the mean size is within the margin. Agreement between methods doesn't show that they're right.", "quantities": [{"quantity": "adsorption energy, in eV", "methods_and_checks": ["Plane-wave PAW DFT, with one adsorbate in a periodic slab's cell. A learned potential proposed the poses, r²SCAN+rVV10 relaxed the best, and the other functionals took its lowest structure, which they relaxed again on metals and left as it was elsewhere, so another form may be lower in them. Each value is for the lowest structure found in which the adsorbate stays whole, counted from the clean slab and the free adsorbate, and is negative for binding. A member that reacted in every start, or in effect in its lowest structure, is missing. Reactions weren't searched for and no barrier was calculated, so a member with no remark on a lower product may be only metastable too. Members can also differ in their cell, as each one's coverage shows, and unlike surfaces in their slab's thickness and in how fully they're ended."], "members": [{"member": "bare MgO(100)", "note": "0.7 per nm²; N bonded to the surface's Mg at 2.16 Å; its class is unchecked against measurements", "r²SCAN+rVV10": -0.68, "rev-vdW-DF2": -0.72, "RPBE-D3": -0.7, "HSE06-D3": -0.6, "ωB97M-V": -0.52}, {"member": "bare α-Al₂O₃(0001)", "note": "0.7 per nm²; N bonded to the surface's Al at 1.90 Å; its class is unchecked against measurements", "r²SCAN+rVV10": -1.72, "rev-vdW-DF2": -1.79, "RPBE-D3": -1.64, "HSE06-D3": -1.58, "ωB97M-V": -1.45}, {"member": "bare α-quartz SiO₂(0001), closed by siloxane bridges", "note": "0.7 per nm²; no bond to the surface; its class is unchecked against measurements", "r²SCAN+rVV10": -0.17, "rev-vdW-DF2": -0.15, "RPBE-D3": -0.17, "HSE06-D3": -0.16, "ωB97M-V": -0.16}, {"member": "bare anatase TiO₂(101)", "note": "0.9 per nm²; N bonded to the surface's Ti at 2.23 Å; its class is unchecked against measurements", "r²SCAN+rVV10": -1.12, "rev-vdW-DF2": -1.02, "RPBE-D3": -0.91, "HSE06-D3": -1.05, "ωB97M-V": -1.07}, {"member": "bare NiO(100)", "note": "0.7 per nm²; N bonded to the surface's Ni at 1.85 Å; its class is unchecked against measurements", "r²SCAN+rVV10": -1.42, "rev-vdW-DF2": -1.84, "RPBE-D3": -1.63, "HSE06-D3": -0.95}, {"member": "bare Cu₂O(111)", "note": "0.8 per nm²; N bonded to the surface's Cu at 1.85 Å; counted from a metastable form of the clean slab; its class is unchecked against measurements; its own record has a doubt", "r²SCAN+rVV10": -2.85, "rev-vdW-DF2": -2.78, "RPBE-D3": -2.7, "HSE06-D3": -2.78, "ωB97M-V": -2.8}, {"member": "bare wurtzite ZnO(10-10)", "note": "0.7 per nm²; N bonded to the surface's Zn at 2.02 Å; on a denser k-mesh than usual; this state may have a partly filled band, so its energy may depend more than usual on the coverage; its class is unchecked against measurements; its own record has a doubt", "r²SCAN+rVV10": -1.44, "rev-vdW-DF2": -1.68, "RPBE-D3": -1.68}, {"member": "bare β-Ga₂O₃(010)", "note": "0.7 per nm²; N bonded to the surface's Ga at 1.98 Å; counted from a metastable form of the clean slab; on a denser k-mesh than usual; this state may have a partly filled band, so its energy may depend more than usual on the coverage; its class is unchecked against measurements; its own record has a doubt", "r²SCAN+rVV10": -3.02, "rev-vdW-DF2": -3.15, "RPBE-D3": -2.91}, {"member": "bare bixbyite Y₂O₃(111)", "note": "0.5 per nm²; N bonded to the surface's Y at 2.47 Å; its class is unchecked against measurements", "r²SCAN+rVV10": -1.08, "rev-vdW-DF2": -1.19, "RPBE-D3": -1.06, "HSE06-D3": -0.97, "ωB97M-V": -1.01}, {"member": "bare monoclinic ZrO₂(-111)", "note": "0.8 per nm²; N bonded to the surface's Zr at 2.31 Å, hydrogen-bonded; its class is unchecked against measurements", "r²SCAN+rVV10": -1.25, "rev-vdW-DF2": -1.24, "RPBE-D3": -1.08, "HSE06-D3": -1.17, "ωB97M-V": -1.18}, {"member": "bare α-MoO₃(010)", "note": "0.8 per nm²; N bonded to the surface's Mo at 2.08 Å; its class is unchecked against measurements", "r²SCAN+rVV10": -1.06, "rev-vdW-DF2": -1.26, "RPBE-D3": -0.76, "HSE06-D3": -1.05, "ωB97M-V": -0.7}, {"member": "bare bixbyite In₂O₃(111)", "note": "0.6 per nm²; N bonded to the surface's O at 1.43 Å, with 1 In–O bond of the slab opened; on a denser k-mesh than usual; this state may have a partly filled band, so its energy may depend more than usual on the coverage; its class is unchecked against measurements; its own record has a doubt", "r²SCAN+rVV10": -1.44, "rev-vdW-DF2": -1.79, "RPBE-D3": -1.38}, {"member": "bare rutile SnO₂(110)", "note": "0.8 per nm²; N bonded to the surface's Sn at 2.19 Å, hydrogen-bonded; its class is unchecked against measurements", "r²SCAN+rVV10": -1.7, "rev-vdW-DF2": -1.51, "RPBE-D3": -1.31, "HSE06-D3": -1.63, "ωB97M-V": -1.69}, {"member": "bare hexagonal La₂O₃(0001)", "note": "0.8 per nm²; N bonded to the surface's La at 2.62 Å; its class is unchecked against measurements", "r²SCAN+rVV10": -0.67, "rev-vdW-DF2": -0.73, "RPBE-D3": -0.62, "HSE06-D3": -0.63, "ωB97M-V": -0.56}, {"member": "bare monoclinic HfO₂(-111)", "note": "0.8 per nm²; N bonded to the surface's Hf at 2.27 Å, hydrogen-bonded; its class is unchecked against measurements", "r²SCAN+rVV10": -1.36, "rev-vdW-DF2": -1.33, "RPBE-D3": -1.18, "HSE06-D3": -1.25, "ωB97M-V": -1.26}, {"member": "bare monoclinic WO₃(001)", "note": "0.9 per nm²; N bonded to the surface's W at 2.29 Å, hydrogen-bonded; its class is unchecked against measurements", "r²SCAN+rVV10": -1.34, "rev-vdW-DF2": -1.22, "RPBE-D3": -0.93, "HSE06-D3": -1.12, "ωB97M-V": -1.26}], "agreement": {"margin": 0.05, "all methods": {"on_each_member's_sign": {"agree": 16, "disagree": 0}, "on_each_pair's_order": {"agree": 93, "disagree": 15, "too_close_to_tell": 12}}, "rev-vdW-DF2 against r²SCAN+rVV10": {"on_each_member's_sign": {"agree": 16, "disagree": 0}, "on_each_pair's_order": {"agree": 101, "disagree": 4, "too_close_to_tell": 15}, "mean_difference": -0.0675, "mean_absolute_difference_as_percent_of_the_mean_size": 9.7, "mean_absolute_difference_in_changes_between_members_as_percent_of_their_mean_size": 25.2}, "RPBE-D3 against r²SCAN+rVV10": {"on_each_member's_sign": {"agree": 16, "disagree": 0}, "on_each_pair's_order": {"agree": 103, "disagree": 5, "too_close_to_tell": 12}, "mean_difference": 0.104, "mean_absolute_difference_as_percent_of_the_mean_size": 11.6, "mean_absolute_difference_in_changes_between_members_as_percent_of_their_mean_size": 26.9}, "HSE06-D3 against r²SCAN+rVV10": {"on_each_member's_sign": {"agree": 13, "disagree": 0}, "on_each_pair's_order": {"agree": 65, "disagree": 5, "too_close_to_tell": 8}, "mean_difference": 0.114, "mean_absolute_difference_as_percent_of_the_mean_size": 9.0, "mean_absolute_difference_in_changes_between_members_as_percent_of_their_mean_size": 16.2}, "ωB97M-V against r²SCAN+rVV10": {"on_each_member's_sign": {"agree": 12, "disagree": 0}, "on_each_pair's_order": {"agree": 61, "disagree": 0, "too_close_to_tell": 5}, "mean_difference": 0.112, "mean_absolute_difference_as_percent_of_the_mean_size": 8.9, "mean_absolute_difference_in_changes_between_members_as_percent_of_their_mean_size": 15.2}}}]}